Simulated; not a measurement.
{"reaction": "SiH3N(CH3)2 + CF3 → SiH2N(CH3)2 + CHF3", "what": "Abstraction in the gas: CF3 takes H from Si.", "about": "One reaction of two uncharged molecules in the gas. The first is a precursor for atomic layer or chemical vapour deposition, a fragment of one or the product of its earlier exchanges, and the other a co-reactant, etchant, by-product or radical that it may meet. Such reactions run where doses overlap, and are only analogues of those on a surface. The reaction was listed by rule, so the same pair may react faster in another way, and its molecules may never have been made. Each is taken as a monomer, though some, such as BH3 and many of Al's, dimerise. Formulas show which atoms are joined, and no multiple bonds.", "method": {"program": "PySCF 2.15.1, in Gaussian basis sets with density fitting. Elements beyond Kr have scalar-relativistic core potentials, and lighter ones no relativity.", "search": "The learned potential OrbMol-v2 searched each molecule's shapes, conformers and spins. It sought the path from random guesses with the bonds half made, and by drawing the free molecules together, and followed each saddle down on both sides. Isomers of one complex are taken to interconvert freely.", "structures": "The lowest few forms of each molecule and the lowest path's saddles were relaxed in ωB97X-D3(BJ), in def2-TZVP with def2-SVP on C and H. So were that path's intermediates, and the reactants' complex and the deepest one where the potential binds them by over 34 kJ/mol, in one whole spin. That functional also gave the harmonic vibrations (by finite differences), the dipoles, the Mayer bond orders and the Hirshfeld charges, whose free atoms are spherical, spin-restricted Hartree–Fock ones.", "energies": "Single points on those structures in def2-TZVPD, with no counterpoise correction. ωB97M-V is the main method, and each molecule has the spin that is lowest in it. Open shells are unrestricted, and so is a singlet saddle, pair's complex or molecule with a partly filled d shell, where ωB97X-D3(BJ) finds that lower. Those states were tested for stability only in that functional, from which the others start. The d⁰ molecules of Cr, Ru and Os were tested too, unless a doubt says otherwise, but are taken as open shells only where all four functionals prefer that by 8 kJ/mol or more, since exact exchange favours it. Other singlet molecules are restricted and untested. r²SCAN has no exact exchange, and usually puts barriers too low. Spin–orbit coupling is left out, but for the levels of free O, OH and halogen atoms, which are from separate first-order PBE0 runs in our DFT code.", "CCSD(T)": "On restricted Hartree–Fock orbitals with a frozen core, in def2-TZVPP, plus MP2's change on going to def2-QZVPP. It isn't extrapolated to a complete basis. Transition metals' outer s and p shells, and the d shells of Ga to Br and In to I, are correlated in these valence bases with no counterpoise correction, which overbinds their saddles and complexes (by up to 26 kJ/mol, or 39%, in a few tests in MP2).", "thermal_terms": "Ideal gases at 1 bar, of rigid rotors with unscaled harmonic vibrations, each in one conformer. The entropy of modes under about 100 cm⁻¹ is damped by Grimme's formula. All the methods share these terms.", "rates": "Transition-state theory from the free reactants over each saddle, with Eckart's tunnelling. That is in series with their meeting, as hard spheres 5 Å across, and with the products' parting, by detailed balance with such a meeting (or for a single product, with its falling apart at kT/h). They're forward rates, in the limit of high pressure, with any complex in a steady state. An error of 10 kJ/mol changes one eightfold at 300 °C. The shared entropies' error can be tenfold too, and isn't in the spread."}, "known_errors": ["Against measurements on small molecules, ωB97M-V missed three of our five marks. Its reaction enthalpies are off by 7 kJ/mol on average (8%) in 27 cases with no transition metal, which passed, and by 20 (24%) in 14 with one, which missed. Its 16 rates of abstraction are off threefold on average, which passed. Its 12 other rates are off twentyfold, and their changes between like cases by 106%, which missed. The worst are its only two of transition metals: Ti(NMe2)4 with NH3 is ten million times too slow, for no known reason, and Fe(CO)4 with H2, which changes spin, 20,000 times too fast. Its 20 activation energies are off by 7 kJ/mol (42%), which missed. In that order CCSD(T), which lacks that Ti case, is off by 6%, 16%, elevenfold, eightfold and 21%. Four more cases have no calculated rate. Nearly all the rates are of silanes and germanes, and none is of Mo, W, Ru, Rh or Ir, nor of an exchange between centres, a silylation, an addition to an oxo or a transfer of O.", "In 47 random cases with a rate, most of them small, a separate search from other random starts gave one over ten times higher in 1 (2%), by 300,000 times, and over ten times lower in 2.", "DFT refines only the potential's lowest saddle for a stage, unless that fails. "], "molecules": {"SiH3N(CH3)2": {"spin": "singlet", "reacting_bonds": ["Si–H 1.49 Å, order 0.95"], "charges_e": ["Si +0.34"], "dipole_D": 1.06, "symmetry_number": 1}, "CF3": {"spin": "doublet", "dipole_D": 0.29, "symmetry_number": 3}, "SiH2N(CH3)2": {"spin": "doublet", "dipole_D": 1.64, "symmetry_number": 1}, "CHF3": {"spin": "singlet", "reacting_bonds": ["C–H 1.10 Å, order 0.99"], "charges_e": ["C +0.21"], "dipole_D": 1.66, "symmetry_number": 3}}, "reaction_enthalpy_at_298_K_kJ_mol": {"ωB97M-V": -70.3, "PW6B95-D3(BJ)": -71.4, "PBE0-D3(BJ)": -73.0, "r²SCAN-D4": -67.8, "CCSD(T)": -73.5, "range": "5.7 kJ/mol, 8% of their mean size", "signs": "agree"}, "of_which_zero_point_kJ_mol": 9.6, "reaction_entropy_at_298_K_J_mol_K": -4.7, "ωB97M-V_reaction_free_energy_at_1_bar_kJ_mol": {"100 °C": -68.7, "200 °C": -68.3, "300 °C": -67.9, "400 °C": -67.4}, "paths": [{"whole_spin": "doublet", "tries": 184, "path": "The lowest found. A lower one may exist.", "stages": [{"saddle_between": "the reactants' complex and the products' complex, by descents on the potential, whose saddle is like this one", "imaginary_mode_cm-1": "860i", "enthalpy_over_the_free_reactants_at_298_K_kJ_mol": {"ωB97M-V": 10.6, "PW6B95-D3(BJ)": 4.3, "PBE0-D3(BJ)": -0.5, "r²SCAN-D4": -2.6, "CCSD(T)": 17.0, "range": "19.6 kJ/mol, of values near zero", "signs": "differ"}, "of_which_zero_point_kJ_mol": -6.8, "entropy_at_298_K_J_mol_K": -145.1, "parting": ["Si–H 1.61 Å, order 0.67"], "forming": ["C–H 1.63 Å, order 0.30"], "charge_on_the_first_reactants_atoms_e": 0.08, "spin_on_them": 0.36, "structure_Å": "C 0.00 0.00 0.00; H -0.03 0.91 -0.62; H -0.52 0.21 0.94; H 1.06 -0.21 0.24; N -0.61 -1.14 -0.67; C 0.06 -1.52 -1.90; H 1.11 -1.77 -1.71; H -0.43 -2.40 -2.34; H 0.03 -0.70 -2.66; Si -2.25 -1.53 -0.41; H -2.57 -1.36 1.03; H -2.51 -2.91 -0.88; H -3.24 -0.56 -1.24; F -4.73 -0.01 -3.10; C -3.94 0.56 -2.19; F -4.64 1.43 -1.47; F -2.94 1.20 -2.82"}]}], "rates": {"°C": [100, 200, 300, 400], "log10_rate_constant_cm3_per_molecule_and_s": {"ωB97M-V": [-15.4, -15.1, -14.9, -14.7], "PW6B95-D3(BJ)": [-14.6, -14.5, -14.4, -14.3], "PBE0-D3(BJ)": [-14.1, -14.0, -14.0, -13.9], "r²SCAN-D4": [-13.8, -13.8, -13.8, -13.8], "CCSD(T)": [-16.3, -15.8, -15.5, -15.2], "range": [2.5, 2.0, 1.7, 1.4]}, "ωB97M-V_log10_chance_per_collision": [-6.0, -5.8, -5.6, -5.4], "ωB97M-V_limited_at_300_°C_by": "a saddle", "ωB97M-V_tunnelling_factor_at_the_highest_saddle": [1.5, 1.3, 1.2, 1.1]}, "run_times": ["search over shapes, conformers and spins, with the learned potential OrbMol-v2, 4 runs (4 to 13 atoms): 11 to 23 s each on 4 vCPUs (AMD EPYC, Intel Xeon).", "ωB97X-D3(BJ) relaxations and vibrations, and single points in four functionals, in PySCF, 4 runs (4 to 13 atoms): 54 to 444 s each on 4 vCPUs (AMD EPYC).", "search for a reaction's path, with the learned potential OrbMol-v2, 2 runs (17 atoms): 432 to 451 s each on 16 vCPUs (AMD EPYC).", "ωB97X-D3(BJ) saddle search and vibrations, and single points in four functionals, in PySCF (17 atoms): 1,178 s on 8 vCPUs (AMD EPYC).", "CCSD(T) in a triple-zeta basis, and MP2 in that and a quadruple-zeta one, in PySCF (17 atoms): 16,717 s on 32 vCPUs (Intel Xeon).", "CCSD(T) in a triple-zeta basis, and MP2 in that and a quadruple-zeta one, in PySCF, 2 runs (12 to 13 atoms): 349 to 1,318 s each on 8 vCPUs (AMD EPYC, Intel Xeon).", "CCSD(T) in a triple-zeta basis, and MP2 in that and a quadruple-zeta one, in PySCF, 2 runs (4 to 5 atoms): 69 to 154 s each on 4 vCPUs (AMD EPYC)."]}